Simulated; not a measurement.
{"formula": "CaGa6", "space_group": "P4/mmm", "property": "plasma frequency and Fermi velocity", "method": {"name": "r²SCAN", "program": "The DFT code and BoltzTraP2 26.3.1", "known_error": "In our tests on 28 metals, its plasma frequencies missed the measured ones by 13% in the median and were mostly too high, most of all in the magnets Fe and FeSn, at 1.7 and 2.6 times the measured."}, "notes": ["BoltzTraP2 interpolated the bands from 147 irreducible k-points. The sums over the Fermi surface are at 300 K, without spin–orbit coupling. The plasma frequency is Drude's, unscreened. All electrons are taken to have one mean free path λ, which isn't calculated. Correlations that make electrons heavier are left out."], "structure": {"cell": {"a": 4.263, "c": 7.665}, "sites": [["Ca", "1a", 0, 0, 0], ["Ga", "2h", 0.5, 0.5, 0.1598], ["Ga", "4i", 0, 0.5, 0.3402]], "relaxed_in": "r²SCAN", "starting_structure": "a guess, made by putting other elements into another crystal's structure, and relaxing or resizing it with learned potentials"}, "values": {"plasma_frequency_eV": 5.36, "rms_fermi_velocity_1e5_m_per_s": 9.23, "resistivity_times_mean_free_path_1e-16_ohm_m2": 16.5, "lowest_plasma_frequency_eV": 3.03, "highest_plasma_frequency_eV": 6.21, "resistivity_times_mean_free_path_along_best_axis_1e-16_ohm_m2": 12.6, "resistivity_times_mean_free_path_along_worst_axis_1e-16_ohm_m2": 42.9}, "ground_state": {"method": "r²SCAN", "program": "dft", "energy_above_hull_meV_per_atom": 14, "magnetic_order": "none"}, "notes_on_the_results": {"notes": ["The plasma frequency is 6.21 eV in the ab plane and 3.03 along c, with a root mean square of 5.36. On their own k-mesh, these sums have 0.26 states per eV and atom at the Fermi level.", "The resistivity times λ is 12.6 × 10⁻¹⁶ Ω m² in the ab plane and 42.9 along c, with a harmonic mean of 16.5."]}, "run_times": {"this_property": ["r²SCAN single point with band energies, 2 runs (7 atoms, 405 k-points): 10 s (bands at 147 k-points) and 14 s (bands at 65 k-points) on 4 vCPUs (AMD EPYC).", "r²SCAN single point with band energies (7 atoms, 405 k-points, bands at 320 k-points): 9 s on 16 vCPUs (AMD EPYC).", "BoltzTraP2, band interpolation and Boltzmann transport, 2 runs (7 atoms, 5 bands): 11 s (65 irreducible k-points) and 11 s (147 irreducible k-points) on 4 vCPUs (AMD EPYC).", "Together these used 5.5 vCPU-minutes."]}}